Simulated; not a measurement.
{"material": "P4₂/nmc HfO₂(001) on Fd-3m Gd₂Sn₂O₇(110)", "family": "junctions of semiconductors and insulators", "design": {"substrate": "Gd2Sn2O7", "film": "HfO2 P4_2/nmc", "fit": 1}, "method": "One abrupt interface between two stoichiometric slabs in vacuum, at 0 K, with the film strained to the substrate. Each crystal was relaxed beforehand in r²SCAN+rVV10 in VASP. The learned potential PET-MAD ranked its faces and endings, and with D3 chose the arrangement, and but for a ferromagnet set the film's thinning and inner displacements and each slab's far face, which DFT holds as they are. r²SCAN+rVV10 in our DFT code (PAW, 480 eV, dipole correction) relaxed up to 6 Å on each side of the interface, and the same atoms of each slab alone, for up to three pairs of endings. The values are those of the pair with the highest work of separation less what its two cuts cost in the potential. Band edges are those of the unstrained bulk crystals in HSE06, plus any spin–orbit shift from r²SCAN in VASP, lined up by the atoms' potentials in each slab's middle, and followed to the interface along any field there.", "check_against_measurements": {"summary": "The valence offsets were compared with published measurements on 103 pairs, whatever face was measured, and the conduction offsets on 40, many of them derived from measured gaps. They were 0.91 and 0.93 eV off (root mean square). Half of the valence offsets were within 0.38 eV, but 19 missed by over 1 eV, and the worst by 3.9 eV. Sorted afterwards, those with a face that is said to be made neutral by a partly filled plane, or with a warning of a field, did no better than predicting no change, and those with a gap of over 6 eV were about 1.2 eV off. The work and the dipole are unchecked. About a fifth of the library was added after this comparison: most of its magnets, ordered alloys and semimetals, every crystal of over 24 atoms, and those with Pr, Nd or a noble gas.", "properties": {"valence offset": {"bar": "missed, with a mean error in a change of 0.92 eV, against a bar of 0.35 and 1.76 for predicting no change", "least_change_taken_as_resolved": "0.95 eV"}, "conduction offset": {"bar": "missed, with a mean error in a change of 0.70 eV, against a bar of 0.35 and 1.42 for predicting no change", "least_change_taken_as_resolved": "0.95 eV"}}}, "warnings": ["The 4f electrons of Gd are held in the core, as for a trivalent atom.", "Nothing tests whether the two crystals would react, or whether this interface could be grown. Other faces, endings or oxygen contents can give very different values."], "caution": "Some of these results are doubtful; see the notes after them.", "substrate": {"formula": "Gd2Sn2O7", "space_group": "Fd-3m", "lattice_lengths_A": [10.43, 10.43, 10.43], "face": "(110)", "cells_in_the_ending": 1, "outer_planes_before_relaxing": "GdSnO₂, O₂ at 0.6 Å, Gd₂Sn₂O₆ at 2.1 Å", "hse06_gap_eV": 4.56, "spin_orbit_coupling_included": true, "bare_ionisation_energy_eV": 7.09, "bare_electron_affinity_eV": 2.53}, "film": {"formula": "HfO2", "space_group": "P4_2/nmc", "lattice_lengths_A": [3.564, 3.564, 5.152], "face": "(001)", "cells_in_the_ending": 1, "outer_planes_before_relaxing": "O, Hf at 1.0 Å, O at 2.1 Å, O at 2.6 Å", "hse06_gap_eV": 6.3, "spin_orbit_coupling_included": true, "bare_ionisation_energy_eV": 8.82, "bare_electron_affinity_eV": 2.52}, "fit": "6 cells of HfO₂(001) on 1 of Gd₂Sn₂O₇(110), with [100] along [1-10], in 76.9 Å² and 236 atoms; the film is strained by +3.5% and −2.5% in the plane and +0.0% along its normal", "values": {"valence_offset_eV": -0.26, "conduction_offset_eV": 1.49, "work_of_separation_J_per_m2": 1.33, "shortest_distance_across_A": 2.01, "interface_dipole_eV": 1.48, "alignment": "straddling (type I), with the lower conduction edge in Gd₂Sn₂O₇ and the higher valence edge in Gd₂Sn₂O₇"}, "standard_errors": {}, "definitions": {"valence_offset_eV": "The film's valence edge less the substrate's.", "conduction_offset_eV": "The film's conduction edge less the substrate's.", "work_of_separation_J_per_m2": "The energy to part the interface into two relaxed slabs, with the film still strained.", "shortest_distance_across_A": "The shortest distance between an atom of the substrate and one of the film.", "interface_dipole_eV": "How far joining raises the film's levels against the substrate's, from where a common vacuum level puts them."}, "search": ["the learned potential PET-MAD, with D3's dispersion, relaxed 32 placings, and has a work of separation of 1.27 J/m² for this one", "Gd₂Sn₂O₇ ends, before relaxing and in one cell of its face, in GdSnO₂, O₂ at 0.6 Å, Gd₂Sn₂O₆ at 2.1 Å", "HfO₂ ends, before relaxing and in one cell of its face, in O, Hf at 1.0 Å, O at 2.1 Å, O at 2.6 Å", "the potential has no spin, and was given Y in place of Gd"], "other_endings": [], "bonding": "shortest distance across 2.01 Å (O–Sn, the film's atom first); contacts within 1.17 times their covalent radii and 0.7 Å of both atoms' shortest: O–Sn 1.3 per nm² at 2.01 Å, Hf–O 3.9 per nm² at 2.09–2.51 Å, O–Gd 2.6 per nm² at 2.27–2.32 Å", "structure": {"cell_A": [[7.375, 0.0, 0.0], [0.0, 10.43, 0.0], [0.0, 0.0, 51.2]], "symbols": "O O Gd Sn O O Gd Gd Sn Sn O O O O O O O O O O Gd Gd Sn Sn O O O O Gd Gd Sn Sn O O O O O O O O O O Gd Gd Sn Sn O O O O Gd Gd Sn Sn O O O O O O O O O O Gd Gd Sn Sn O O O O Gd Gd Sn Sn O O O O O O O O O O Gd Gd Sn Sn O O O O Gd Gd Sn Sn O O O O O O O O Gd Sn O O O Hf O O Hf O O Hf O O Hf O O Hf O O Hf O O Hf O O Hf O O Hf O O Hf O O Hf O O Hf O O Hf O O Hf O O Hf O O Hf O O Hf O O Hf O O Hf O O Hf O O Hf O O Hf O O Hf O O Hf O O Hf O O Hf O O Hf O O Hf O O Hf O O Hf O O Hf O O Hf O O Hf O O Hf O O Hf O O Hf O O Hf O O Hf O O Hf O O Hf O O Hf O O Hf O", "substrate_atoms": 110, "positions_from_the_learned_potential_A": [[5.66, 2.61, 6.87], [1.72, 2.61, 6.87], [3.69, 3.91, 7.18], [7.37, 3.71, 7.13], [1.5, 5.18, 7.29], [5.88, 5.18, 7.29], [1.85, 1.31, 8.9], [5.52, 1.32, 8.9], [1.76, 6.42, 8.86], [5.62, 6.42, 8.86], [3.69, 2.79, 8.94], [7.37, 0.16, 8.98], [7.37, 7.39, 8.83], [3.69, 5.89, 8.53], [7.37, 2.98, 8.97], [3.69, 10.33, 8.82], [1.62, 5.19, 10.45], [2.15, 7.84, 10.28], [5.23, 7.84, 10.28], [5.76, 5.19, 10.45], [7.37, 9.18, 10.6], [3.69, 3.81, 10.85], [0.0, 3.9, 10.74], [3.69, 9.18, 10.56], [5.79, 2.62, 11.02], [5.26, 10.4, 11.02], [2.11, 10.4, 11.02], [1.59, 2.62, 11.02], [5.53, 6.52, 12.54], [1.84, 6.52, 12.54], [5.53, 1.3, 12.54], [1.84, 1.3, 12.54], [0.0, 7.82, 12.54], [3.69, 5.21, 12.54], [3.69, 2.21, 12.54], [0.0, 0.4, 12.54], [3.69, 8.22, 12.54], [0.0, 4.82, 12.54], [5.25, 0.0, 14.1], [5.81, 2.61, 14.1], [1.56, 2.61, 14.1], [2.12, 0.0, 14.1], [3.69, 3.91, 14.38], [0.0, 9.13, 14.38], [3.69, 9.13, 14.38], [0.0, 3.91, 14.38], [2.12, 7.82, 14.66], [1.56, 5.21, 14.66], [5.81, 5.21, 14.66], [5.25, 7.82, 14.66], [1.84, 1.3, 16.22], [5.53, 1.3, 16.22], [1.84, 6.52, 16.22], [5.53, 6.52, 16.22], [3.69, 2.61, 16.22], [0.0, 0.0, 16.22], [0.0, 7.43, 16.22], [3.69, 5.61, 16.22], [0.0, 3.0, 16.22], [3.69, 10.03, 16.22], [1.56, 5.21, 17.79], [2.12, 7.82, 17.79], [5.25, 7.82, 17.79], [5.81, 5.21, 17.79], [0.0, 9.13, 18.07], [3.69, 3.91, 18.07], [0.0, 3.91, 18.07], [3.69, 9.13, 18.07], [5.81, 2.61, 18.35], [5.25, 0.0, 18.35], [2.12, 0.0, 18.35], [1.56, 2.61, 18.35], [5.51, 6.58, 19.88], [1.85, 6.57, 19.86], [5.54, 1.28, 19.88], [1.84, 1.28, 19.89], [7.37, 7.83, 19.92], [3.68, 5.25, 19.85], [3.69, 2.21, 19.87], [0.0, 0.39, 19.88], [3.68, 8.24, 19.98], [0.0, 4.88, 19.88], [5.27, 10.41, 21.43], [5.81, 2.62, 21.4], [1.59, 2.63, 21.4], [2.13, 10.42, 21.43], [3.69, 3.82, 21.58], [7.37, 9.19, 21.85], [3.69, 9.2, 21.91], [0.01, 3.92, 21.65], [2.1, 7.91, 22.19], [1.6, 5.22, 21.98], [5.75, 5.2, 21.97], [5.24, 7.87, 22.18], [1.89, 1.3, 23.52], [5.53, 1.32, 23.49], [1.74, 6.47, 23.55], [5.59, 6.42, 23.55], [3.72, 2.8, 23.49], [0.01, 0.19, 23.42], [7.34, 7.37, 23.66], [3.65, 5.92, 23.77], [0.02, 3.03, 23.44], [3.71, 10.34, 23.64], [1.44, 5.22, 25.15], [5.77, 5.09, 25.1], [3.65, 4.07, 25.29], [0.01, 3.74, 25.26], [5.97, 2.32, 25.66], [1.7, 2.44, 25.58], [6.36, 0.63, 44.33], [6.37, 9.32, 43.34], [4.53, 9.32, 42.47], [6.39, 0.62, 41.71], [4.51, 0.62, 40.8], [4.93, 9.31, 39.82], [6.8, 0.62, 39.1], [6.35, 9.31, 38.12], [4.5, 9.31, 37.12], [6.34, 0.62, 36.58], [4.5, 0.62, 35.58], [4.5, 9.31, 34.51], [6.35, 0.62, 34.03], [6.35, 9.31, 32.96], [4.5, 9.33, 32.01], [6.34, 0.56, 31.27], [4.47, 0.64, 30.46], [3.91, 9.32, 29.54], [5.95, 0.44, 28.08], [6.68, 9.05, 27.63], [4.58, 8.43, 27.0], [6.36, 7.58, 44.33], [6.37, 5.85, 43.34], [4.53, 5.84, 42.47], [6.39, 7.58, 41.71], [4.51, 7.58, 40.8], [4.93, 5.84, 39.82], [6.8, 7.58, 39.1], [6.35, 5.84, 38.12], [4.5, 5.84, 37.12], [6.34, 7.58, 36.58], [4.5, 7.58, 35.58], [4.5, 5.84, 34.51], [6.35, 7.58, 34.03], [6.35, 5.84, 32.96], [4.5, 5.9, 31.97], [6.41, 7.59, 31.54], [4.57, 7.67, 30.58], [4.09, 6.11, 29.45], [6.01, 7.7, 29.06], [5.14, 6.32, 27.64], [3.35, 5.77, 26.8], [6.36, 4.11, 44.33], [6.37, 2.37, 43.34], [4.53, 2.37, 42.47], [6.39, 4.1, 41.71], [4.51, 4.1, 40.8], [4.93, 2.36, 39.82], [6.8, 4.1, 39.1], [6.35, 2.36, 38.12], [4.5, 2.36, 37.12], [6.34, 4.1, 36.58], [4.5, 4.1, 35.58], [4.5, 2.36, 34.51], [6.35, 4.1, 34.03], [6.35, 2.36, 32.96], [4.51, 2.17, 32.06], [6.25, 4.1, 31.28], [4.46, 4.26, 30.24], [4.58, 2.35, 29.48], [5.48, 4.42, 28.36], [5.76, 2.46, 27.72], [3.85, 2.65, 27.02], [2.68, 0.63, 44.33], [2.68, 9.32, 43.34], [0.84, 9.32, 42.47], [2.7, 0.62, 41.71], [0.83, 0.62, 40.8], [1.25, 9.31, 39.82], [3.11, 0.62, 39.1], [2.66, 9.31, 38.12], [0.81, 9.31, 37.12], [2.66, 0.62, 36.58], [0.81, 0.62, 35.58], [0.81, 9.31, 34.51], [2.66, 0.62, 34.03], [2.66, 9.31, 32.96], [0.83, 9.4, 31.98], [2.63, 0.68, 31.37], [0.84, 0.62, 30.38], [0.49, 9.35, 29.39], [2.33, 0.67, 28.58], [2.78, 9.18, 27.76], [1.07, 9.38, 26.71], [2.68, 7.58, 44.33], [2.68, 5.85, 43.34], [0.84, 5.84, 42.47], [2.7, 7.58, 41.71], [0.83, 7.58, 40.8], [1.25, 5.84, 39.82], [3.11, 7.58, 39.1], [2.66, 5.84, 38.12], [0.81, 5.84, 37.12], [2.66, 7.58, 36.58], [0.81, 7.58, 35.58], [0.81, 5.84, 34.51], [2.66, 7.58, 34.03], [2.66, 5.84, 32.96], [0.82, 5.72, 31.98], [2.57, 7.58, 31.39], [0.77, 7.55, 30.37], [0.48, 5.76, 29.45], [2.01, 7.51, 28.52], [1.4, 5.78, 27.56], [7.07, 6.8, 26.96], [2.68, 4.11, 44.33], [2.68, 2.37, 43.34], [0.84, 2.37, 42.47], [2.7, 4.1, 41.71], [0.83, 4.1, 40.8], [1.25, 2.36, 39.82], [3.11, 4.1, 39.1], [2.66, 2.36, 38.12], [0.81, 2.36, 37.12], [2.66, 4.1, 36.58], [0.81, 4.1, 35.58], [0.81, 2.36, 34.51], [2.66, 4.1, 34.03], [2.66, 2.36, 32.96], [0.8, 2.38, 31.94], [2.72, 4.05, 31.41], [0.88, 4.05, 30.46], [0.36, 2.32, 29.31], [2.32, 4.08, 28.84], [1.98, 2.44, 27.67], [0.33, 3.84, 27.24]], "relaxed_positions_A": [[5.66, 2.61, 6.87], [1.72, 2.61, 6.87], [3.69, 3.91, 7.18], [7.37, 3.71, 7.13], [1.5, 5.18, 7.29], [5.88, 5.18, 7.29], [1.85, 1.31, 8.9], [5.52, 1.32, 8.9], [1.76, 6.42, 8.86], [5.62, 6.42, 8.86], [3.69, 2.79, 8.94], [7.37, 0.16, 8.98], [7.37, 7.39, 8.83], [3.69, 5.89, 8.53], [7.37, 2.98, 8.97], [3.69, 10.33, 8.82], [1.62, 5.19, 10.45], [2.15, 7.84, 10.28], [5.23, 7.84, 10.28], [5.76, 5.19, 10.45], [7.37, 9.18, 10.6], [3.69, 3.81, 10.85], [0.0, 3.9, 10.74], [3.69, 9.18, 10.56], [5.79, 2.62, 11.02], [5.26, 10.4, 11.02], [2.11, 10.4, 11.02], [1.59, 2.62, 11.02], [5.53, 6.52, 12.54], [1.84, 6.52, 12.54], [5.53, 1.3, 12.54], [1.84, 1.3, 12.54], [0.0, 7.82, 12.54], [3.69, 5.21, 12.54], [3.69, 2.21, 12.54], [0.0, 0.4, 12.54], [3.69, 8.22, 12.54], [0.0, 4.82, 12.54], [5.25, 0.0, 14.1], [5.81, 2.61, 14.1], [1.56, 2.61, 14.1], [2.12, 0.0, 14.1], [3.69, 3.91, 14.38], [0.0, 9.13, 14.38], [3.69, 9.13, 14.38], [0.0, 3.91, 14.38], [2.12, 7.82, 14.66], [1.56, 5.21, 14.66], [5.81, 5.21, 14.66], [5.25, 7.82, 14.66], [1.84, 1.3, 16.22], [5.53, 1.3, 16.22], [1.84, 6.52, 16.22], [5.53, 6.52, 16.22], [3.69, 2.61, 16.22], [0.0, 0.0, 16.22], [0.0, 7.43, 16.22], [3.69, 5.61, 16.22], [0.0, 3.0, 16.22], [3.69, 10.03, 16.22], [1.56, 5.21, 17.79], [2.12, 7.82, 17.79], [5.25, 7.82, 17.79], [5.81, 5.21, 17.79], [0.0, 9.13, 18.07], [3.69, 3.91, 18.07], [0.0, 3.91, 18.07], [3.69, 9.13, 18.07], [5.81, 2.61, 18.35], [5.25, 0.0, 18.35], [2.12, 0.0, 18.35], [1.56, 2.61, 18.35], [5.51, 6.58, 19.9], [1.86, 6.58, 19.89], [5.54, 1.28, 19.89], [1.84, 1.28, 19.9], [7.37, 7.84, 19.94], [3.69, 5.25, 19.87], [3.69, 2.2, 19.89], [0.0, 0.4, 19.88], [3.69, 8.25, 19.98], [-0.0, 4.85, 19.89], [5.26, 10.41, 21.44], [5.81, 2.61, 21.42], [1.57, 2.62, 21.41], [2.11, 10.41, 21.44], [3.68, 3.83, 21.63], [7.37, 9.16, 21.88], [3.69, 9.2, 21.91], [0.0, 3.91, 21.67], [2.12, 7.88, 22.18], [1.59, 5.2, 21.99], [5.77, 5.2, 22.0], [5.24, 7.87, 22.18], [1.88, 1.29, 23.58], [5.51, 1.32, 23.53], [1.77, 6.45, 23.55], [5.59, 6.43, 23.56], [3.7, 2.77, 23.54], [-0.01, 0.16, 23.5], [7.36, 7.36, 23.61], [3.67, 5.87, 23.75], [0.02, 3.05, 23.49], [3.7, 10.3, 23.65], [1.47, 5.24, 25.16], [5.8, 5.18, 25.16], [3.74, 4.02, 25.38], [0.03, 3.8, 25.3], [5.87, 2.51, 25.67], [1.65, 2.43, 25.64], [6.35, 0.64, 44.37], [6.35, 9.33, 43.38], [4.51, 9.33, 42.5], [6.37, 0.63, 41.75], [4.5, 0.63, 40.84], [4.92, 9.32, 39.86], [6.78, 0.63, 39.14], [6.33, 9.32, 38.16], [4.49, 9.32, 37.16], [6.33, 0.63, 36.62], [4.49, 0.63, 35.62], [4.49, 9.32, 34.55], [6.33, 0.63, 34.07], [6.33, 9.32, 33.0], [4.49, 9.33, 32.06], [6.32, 0.56, 31.32], [4.43, 0.65, 30.55], [3.97, 9.35, 29.57], [6.04, 0.45, 27.91], [6.76, 9.03, 27.64], [4.6, 8.4, 27.03], [6.35, 7.59, 44.37], [6.35, 5.85, 43.38], [4.51, 5.85, 42.5], [6.37, 7.59, 41.75], [4.5, 7.58, 40.84], [4.92, 5.85, 39.86], [6.78, 7.58, 39.14], [6.33, 5.85, 38.16], [4.49, 5.85, 37.16], [6.33, 7.58, 36.62], [4.49, 7.58, 35.62], [4.49, 5.85, 34.55], [6.33, 7.58, 34.07], [6.33, 5.85, 33.0], [4.49, 5.91, 32.01], [6.4, 7.59, 31.57], [4.57, 7.67, 30.61], [4.08, 6.11, 29.47], [6.02, 7.68, 29.09], [5.16, 6.33, 27.67], [3.36, 5.77, 26.86], [6.35, 4.12, 44.37], [6.35, 2.38, 43.38], [4.51, 2.37, 42.5], [6.37, 4.11, 41.75], [4.5, 4.11, 40.84], [4.92, 2.37, 39.86], [6.78, 4.11, 39.14], [6.33, 2.37, 38.16], [4.49, 2.37, 37.16], [6.33, 4.11, 36.62], [4.49, 4.11, 35.62], [4.49, 2.37, 34.55], [6.33, 4.11, 34.07], [6.33, 2.37, 33.0], [4.49, 2.19, 32.1], [6.23, 4.11, 31.3], [4.42, 4.26, 30.25], [4.65, 2.32, 29.53], [5.46, 4.42, 28.37], [5.76, 2.45, 27.76], [3.82, 2.56, 27.1], [2.66, 0.64, 44.37], [2.67, 9.33, 43.38], [0.82, 9.33, 42.5], [2.69, 0.63, 41.75], [0.81, 0.63, 40.84], [1.23, 9.32, 39.86], [3.1, 0.63, 39.14], [2.64, 9.32, 38.16], [0.8, 9.32, 37.16], [2.64, 0.63, 36.62], [0.8, 0.63, 35.62], [0.8, 9.32, 34.55], [2.64, 0.63, 34.07], [2.64, 9.32, 33.0], [0.81, 9.4, 32.01], [2.6, 0.67, 31.44], [0.83, 0.62, 30.43], [0.45, 9.36, 29.43], [2.31, 0.68, 28.69], [2.84, 9.19, 27.82], [1.15, 9.4, 26.75], [2.66, 7.59, 44.37], [2.67, 5.85, 43.38], [0.82, 5.85, 42.5], [2.69, 7.59, 41.75], [0.81, 7.58, 40.84], [1.23, 5.85, 39.86], [3.1, 7.58, 39.14], [2.64, 5.85, 38.16], [0.8, 5.85, 37.16], [2.64, 7.58, 36.62], [0.8, 7.58, 35.62], [0.8, 5.85, 34.55], [2.64, 7.58, 34.07], [2.64, 5.85, 33.0], [0.81, 5.73, 32.02], [2.57, 7.6, 31.42], [0.77, 7.56, 30.42], [0.51, 5.76, 29.48], [2.02, 7.55, 28.58], [1.42, 5.8, 27.6], [7.11, 6.84, 27.0], [2.66, 4.12, 44.37], [2.67, 2.38, 43.38], [0.82, 2.37, 42.5], [2.69, 4.11, 41.75], [0.81, 4.11, 40.84], [1.23, 2.37, 39.86], [3.1, 4.11, 39.14], [2.64, 2.37, 38.16], [0.8, 2.37, 37.16], [2.64, 4.11, 36.62], [0.8, 4.11, 35.62], [0.8, 2.37, 34.55], [2.64, 4.11, 34.07], [2.64, 2.37, 33.0], [0.78, 2.38, 31.97], [2.7, 4.06, 31.46], [0.85, 4.05, 30.5], [0.32, 2.32, 29.33], [2.35, 4.03, 28.92], [1.95, 2.42, 27.73], [0.36, 3.9, 27.28]], "largest_force_eV_per_A": 0.021}, "notes_on_the_results": {"known_limit": "An outer plane is only partly filled on Gd₂Sn₂O₇(110) (which keeps GdSnO₂ of a plane of Gd₂Sn₂O₄). Such a face's bare levels may be far from a real surface's, and so may the line-up where the crystals hardly bond. The comparison with measurements didn't count these among its partly filled polar planes. Where our DFT code holds a lanthanide's 4f shell in the core, it uses pslibrary's PAW files with an added f projector. That projector was set by agreement with VASP, so a repeat in VASP isn't wholly independent.", "warnings": ["The interface has rearranged, moving an atom of O in HfO₂ by 1.6 Å. The work includes that, and another search could end elsewhere."]}, "run_times": ["structure search with the learned potential PET-MAD and D3 (236 atoms): 877 s on 16 vCPUs (AMD EPYC).", "r²SCAN+rVV10 potentials and edges of a bulk crystal in our DFT code (22 atoms): 8 s on 16 vCPUs (AMD EPYC).", "HSE06 band edges of a bulk crystal in our DFT code (22 atoms): 67 s on 60 vCPUs (AMD EPYC).", "r²SCAN+rVV10 potentials and edges of a bulk crystal in our DFT code (6 atoms): 4 s on 16 vCPUs (AMD EPYC).", "HSE06 band edges of a bulk crystal in our DFT code (6 atoms): 7 s on 16 vCPUs (AMD EPYC).", "r²SCAN+rVV10 relaxation of a slab in our DFT code, 3 runs (110 to 236 atoms): 518 to 4,134 s each on 16 vCPUs (AMD EPYC, Intel Xeon).", "r²SCAN+rVV10 single point of a slab in our DFT code, 2 runs (110 to 236 atoms): 127 to 2,244 s each on 16 vCPUs (AMD EPYC).", "r²SCAN+rVV10 relaxation of a slab in our DFT code (126 atoms): 210 s on 16 vCPUs (Intel Xeon).", "r²SCAN+rVV10 single point of a slab in our DFT code (126 atoms): 101 s on 16 vCPUs (AMD EPYC)."]}